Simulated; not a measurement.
{"material": "Ibam SiS₂(100) on P4₂/mnm MgF₂(101)", "family": "junctions of semiconductors and insulators", "design": {"substrate": "MgF2", "film": "SiS2", "fit": 1}, "method": "One abrupt interface between two stoichiometric slabs in vacuum, at 0 K, with the film strained to the substrate. Indices are on the axes of each space group's standard setting. Each crystal was relaxed beforehand in r²SCAN+rVV10 in VASP. The learned potential PET-MAD ranked its faces and endings, and with D3 chose the arrangement, and but for magnetic metals and some other magnets set the film's thinning and inner displacements and each slab's far face, which DFT holds as they are. r²SCAN+rVV10 in our DFT code (PAW, 480 eV, dipole correction) relaxed up to 6 Å on each side of the interface, and the same atoms of each slab alone, for up to three pairs of endings. The values are those of the pair with the highest work of separation less the cost of its two cuts, which is the potential's less what the bare slabs gain in DFT. Band edges are those of the unstrained bulk crystals in HSE06, plus any spin–orbit shift from r²SCAN in VASP, lined up by the atoms' potentials in each slab's middle, and followed to the interface along any field there.", "check_against_measurements": {"summary": "The valence offsets were compared with published measurements on 103 pairs, whatever face was measured, and the conduction offsets on 40, many of them derived from measured gaps. They were 0.91 and 0.93 eV off (root mean square). Half of the valence offsets were within 0.38 eV, but 19 missed by over 1 eV, and the worst by 3.9 eV. Sorted afterwards, those with a face that is said to be made neutral by a partly filled plane, or with a warning of a field, did no better than predicting no change, and those with a gap of over 6 eV were about 1.2 eV off. The work and the dipole are unchecked. About a fifth of the library was added after this comparison: most of its magnets, ordered alloys and semimetals, every crystal of over 24 atoms, and those with Pr, Nd or a noble gas.", "properties": {"valence offset": {"bar": "missed, with a mean error in a change of 0.92 eV, against a bar of 0.35 and 1.76 for predicting no change", "least_change_taken_as_resolved": "0.95 eV"}, "conduction offset": {"bar": "missed, with a mean error in a change of 0.70 eV, against a bar of 0.35 and 1.42 for predicting no change", "least_change_taken_as_resolved": "0.95 eV"}}}, "known_limit": "Our DFT code often warns that a k-mesh, which is shifted off Γ, lacks the crystal's symmetry. For 107 bulk crystals with that warning, the HSE06 gaps were within 0.1 eV of VASP's. Its effect on the slabs is untested.", "warnings": ["Nothing tests whether the two crystals would react, or whether this interface could be grown. Other faces, endings or oxygen contents can give very different values."], "substrate": {"formula": "MgF2", "space_group": "P4_2/mnm", "lattice_lengths_A": [4.586, 4.586, 3.027], "face": "(101)", "cells_in_the_ending": 1, "outer_planes_before_relaxing": "F₂, Mg₂ at 0.8 Å, F₂ at 1.5 Å, F₂ at 2.5 Å", "hse06_gap_eV": 9.63, "r2scan_rvv10_gap_without_spin_orbit_coupling_eV": 8.14, "spin_orbit_coupling_included": false, "bare_ionisation_energy_eV": 10.64, "bare_electron_affinity_eV": 1.01}, "film": {"formula": "SiS2", "space_group": "Ibam", "lattice_lengths_A": [5.58, 9.494, 5.525], "face": "(100)", "cells_in_the_ending": 1, "outer_planes_before_relaxing": "S₂, Si₂ at 1.2 Å, S₂ at 2.3 Å, S₂ at 2.8 Å", "note": "The lattice lengths are the unstrained crystal's, and the bare levels the strained film's.", "hse06_gap_eV": 3.88, "r2scan_rvv10_gap_without_spin_orbit_coupling_eV": 3.13, "spin_orbit_coupling_included": false, "bare_ionisation_energy_eV": 6.86, "bare_electron_affinity_eV": 2.98}, "fit": "1 cell of SiS₂(100) on 2 of MgF₂(101), with [001] along [10-1], in 50.4 Å² and 138 atoms; the film is strained by −0.5% and −3.4% in the plane and +2.5% along its normal", "values": {"valence_offset_eV": 3.31, "conduction_offset_eV": -2.44, "work_of_separation_J_per_m2": 0.17, "shortest_distance_across_A": 2.9, "interface_dipole_eV": -0.46, "alignment": "straddling (type I), with the lower conduction edge in SiS₂ and the higher valence edge in SiS₂"}, "standard_errors": {}, "definitions": {"valence_offset_eV": "The film's valence edge less the substrate's.", "conduction_offset_eV": "The film's conduction edge less the substrate's.", "work_of_separation_J_per_m2": "The energy to part the interface into two relaxed slabs, with the film still strained.", "shortest_distance_across_A": "The shortest distance between an atom of the substrate and one of the film.", "interface_dipole_eV": "How far joining raises the film's levels against the substrate's, from where a common vacuum level puts them."}, "search": ["the learned potential PET-MAD, with D3's dispersion, relaxed 32 placings, and has a work of separation of 0.20 J/m² for this one", "MgF₂ ends, before relaxing and in one cell of its face, in F₂, Mg₂ at 0.8 Å, F₂ at 1.5 Å, F₂ at 2.5 Å", "SiS₂ ends, before relaxing and in one cell of its face, in S₂, Si₂ at 1.2 Å, S₂ at 2.3 Å, S₂ at 2.8 Å"], "other_endings": [], "bonding": "shortest distance across 2.90 Å (S–F, the film's atom first); contacts within 1.17 times their covalent radii and 0.7 Å of both atoms' shortest: none", "structure": {"cell_A": [[0.0, 5.495, 0.0], [-9.173, 0.0, 0.0], [0.0, 0.0, 56.0]], "symbols": "F F Mg Mg F F F F Mg Mg F F F F Mg Mg F F F F Mg Mg F F F F Mg Mg F F F F Mg Mg F F F F Mg Mg F F F F Mg Mg F F F F Mg Mg F F F F Mg Mg F F F F Mg Mg F F F F Mg Mg F F F F Mg Mg F F F F Mg Mg F F F F Mg Mg F F F F Mg Mg F F S S Si Si S S S S Si Si S S S S Si Si S S S S Si Si S S S S Si Si S S S S Si Si S S S S Si Si S S", "substrate_atoms": 96, "positions_from_the_learned_potential_A": [[-3.21, 5.0, 7.43], [-3.68, 2.26, 7.43], [-4.46, 0.72, 8.22], [-2.42, 3.47, 8.22], [-1.4, 1.84, 8.89], [-0.9, 4.58, 8.89], [-3.2, 3.35, 10.01], [-3.68, 0.6, 10.01], [-4.61, 4.5, 10.72], [-2.27, 1.75, 10.72], [-1.4, 0.16, 11.48], [-0.9, 2.9, 11.48], [-3.2, 1.68, 12.49], [-3.68, 4.43, 12.49], [-4.59, 2.84, 13.26], [-2.29, 0.09, 13.26], [-1.39, 4.0, 14.02], [-0.9, 1.25, 14.02], [-3.2, 0.01, 15.02], [-3.68, 2.76, 15.02], [-4.59, 1.17, 15.79], [-2.29, 3.92, 15.79], [-1.39, 2.33, 16.55], [-0.9, 5.08, 16.55], [-3.2, 3.84, 17.55], [-3.68, 1.1, 17.55], [-4.59, 5.0, 18.31], [-2.29, 2.25, 18.31], [-1.39, 0.66, 19.08], [-0.9, 3.41, 19.08], [-3.2, 2.18, 20.07], [-3.68, 4.92, 20.07], [-4.59, 3.33, 20.84], [-2.29, 0.59, 20.84], [-1.4, 4.48, 21.59], [-0.88, 1.73, 21.6], [-3.18, 0.54, 22.61], [-3.7, 3.29, 22.61], [-4.59, 1.68, 23.36], [-2.29, 4.43, 23.36], [-1.4, 2.81, 24.06], [-0.86, 0.05, 24.1], [-3.16, 4.37, 25.16], [-3.73, 1.62, 25.17], [-4.68, 5.46, 25.83], [-2.2, 2.71, 25.83], [-1.51, 1.14, 26.58], [-0.95, 3.88, 26.66], [-7.79, 5.0, 7.43], [-8.26, 2.26, 7.43], [-9.04, 0.72, 8.22], [-7.01, 3.47, 8.22], [-5.99, 1.84, 8.89], [-5.48, 4.58, 8.89], [-7.78, 3.35, 10.01], [-8.27, 0.6, 10.01], [-0.02, 4.5, 10.72], [-6.86, 1.75, 10.72], [-5.98, 0.16, 11.48], [-5.48, 2.9, 11.48], [-7.78, 1.68, 12.49], [-8.27, 4.43, 12.49], [0.0, 2.84, 13.26], [-6.88, 0.09, 13.26], [-5.97, 4.0, 14.02], [-5.49, 1.25, 14.02], [-7.78, 0.01, 15.02], [-8.27, 2.76, 15.02], [0.0, 1.17, 15.79], [-6.88, 3.92, 15.79], [-5.97, 2.33, 16.55], [-5.49, 5.08, 16.55], [-7.78, 3.84, 17.55], [-8.27, 1.1, 17.55], [0.0, 5.0, 18.31], [-6.88, 2.25, 18.31], [-5.97, 0.66, 19.08], [-5.49, 3.41, 19.08], [-7.78, 2.18, 20.07], [-8.27, 4.92, 20.07], [0.0, 3.33, 20.84], [-6.88, 0.59, 20.84], [-6.0, 4.47, 21.6], [-5.48, 1.74, 21.59], [-7.76, 0.53, 22.62], [-8.29, 3.28, 22.62], [-9.14, 1.67, 23.4], [-6.91, 4.41, 23.4], [-6.02, 2.8, 24.1], [-5.48, 0.07, 24.06], [-7.76, 4.34, 25.26], [-8.29, 1.6, 25.26], [-0.13, 5.45, 25.94], [-6.75, 2.7, 25.93], [-5.93, 1.13, 26.66], [-5.37, 3.88, 26.59], [-9.17, 2.92, 48.57], [-6.9, 0.18, 48.56], [-8.04, 1.55, 47.39], [-8.04, 4.3, 47.39], [-6.91, 2.92, 46.23], [-0.01, 0.17, 46.24], [-4.56, 0.17, 45.61], [-2.33, 2.92, 45.6], [-3.45, 4.29, 44.42], [-3.45, 1.54, 44.42], [-2.33, 0.17, 43.24], [-4.58, 2.92, 43.25], [-9.14, 2.9, 42.73], [-6.92, 0.16, 42.73], [-8.03, 1.53, 41.55], [-8.03, 4.28, 41.55], [-6.92, 2.9, 40.36], [-9.15, 0.16, 40.36], [-4.56, 0.16, 39.88], [-2.34, 2.9, 39.88], [-3.45, 4.28, 38.69], [-3.45, 1.53, 38.69], [-2.33, 0.16, 37.5], [-4.56, 2.9, 37.5], [-9.14, 2.9, 37.02], [-6.92, 0.16, 37.02], [-8.03, 1.53, 35.83], [-8.03, 4.28, 35.83], [-6.92, 2.9, 34.64], [-9.15, 0.16, 34.65], [-4.57, 0.18, 34.13], [-2.32, 2.93, 34.13], [-3.44, 4.31, 32.95], [-3.45, 1.56, 32.95], [-2.33, 0.19, 31.77], [-4.56, 2.94, 31.76], [-9.17, 2.95, 31.15], [-6.9, 0.21, 31.16], [-8.03, 1.58, 29.99], [-8.03, 4.33, 29.99], [-6.88, 2.95, 28.84], [-9.17, 0.2, 28.83]], "relaxed_positions_A": [[-3.21, 5.0, 7.43], [-3.68, 2.26, 7.43], [-4.46, 0.72, 8.22], [-2.42, 3.47, 8.22], [-1.4, 1.84, 8.89], [-0.9, 4.58, 8.89], [-3.2, 3.35, 10.01], [-3.68, 0.6, 10.01], [-4.61, 4.5, 10.72], [-2.27, 1.75, 10.72], [-1.4, 0.16, 11.48], [-0.9, 2.9, 11.48], [-3.2, 1.68, 12.49], [-3.68, 4.43, 12.49], [-4.59, 2.84, 13.26], [-2.29, 0.09, 13.26], [-1.39, 4.0, 14.02], [-0.9, 1.25, 14.02], [-3.2, 0.01, 15.02], [-3.68, 2.76, 15.02], [-4.59, 1.17, 15.79], [-2.29, 3.92, 15.79], [-1.39, 2.33, 16.55], [-0.9, 5.08, 16.55], [-3.2, 3.84, 17.55], [-3.68, 1.1, 17.55], [-4.59, 5.0, 18.31], [-2.29, 2.25, 18.31], [-1.39, 0.66, 19.08], [-0.9, 3.41, 19.08], [-3.2, 2.18, 20.07], [-3.68, 4.92, 20.07], [-4.59, 3.33, 20.84], [-2.29, 0.59, 20.84], [-1.41, 4.48, 21.59], [-0.88, 1.73, 21.61], [-3.18, 0.53, 22.62], [-3.7, 3.28, 22.62], [-4.58, 1.68, 23.36], [-2.3, 4.43, 23.36], [-1.4, 2.82, 24.08], [-0.86, 0.05, 24.09], [-3.15, 4.37, 25.18], [-3.73, 1.62, 25.18], [-4.68, 5.46, 25.84], [-2.2, 2.71, 25.84], [-1.5, 1.13, 26.59], [-0.94, 3.87, 26.67], [-7.79, 5.0, 7.43], [-8.26, 2.26, 7.43], [-9.04, 0.72, 8.22], [-7.01, 3.47, 8.22], [-5.99, 1.84, 8.89], [-5.48, 4.58, 8.89], [-7.78, 3.35, 10.01], [-8.27, 0.6, 10.01], [-0.02, 4.5, 10.72], [-6.86, 1.75, 10.72], [-5.98, 0.16, 11.48], [-5.48, 2.9, 11.48], [-7.78, 1.68, 12.49], [-8.27, 4.43, 12.49], [0.0, 2.84, 13.26], [-6.88, 0.09, 13.26], [-5.97, 4.0, 14.02], [-5.49, 1.25, 14.02], [-7.78, 0.01, 15.02], [-8.27, 2.76, 15.02], [0.0, 1.17, 15.79], [-6.88, 3.92, 15.79], [-5.97, 2.33, 16.55], [-5.49, 5.08, 16.55], [-7.78, 3.84, 17.55], [-8.27, 1.1, 17.55], [0.0, 5.0, 18.31], [-6.88, 2.25, 18.31], [-5.97, 0.66, 19.08], [-5.49, 3.41, 19.08], [-7.78, 2.18, 20.07], [-8.27, 4.92, 20.07], [0.0, 3.33, 20.84], [-6.88, 0.59, 20.84], [-6.0, 4.48, 21.61], [-5.47, 1.73, 21.59], [-7.76, 0.53, 22.63], [-8.29, 3.28, 22.63], [-9.14, 1.67, 23.4], [-6.91, 4.42, 23.4], [-6.02, 2.8, 24.09], [-5.48, 0.07, 24.08], [-7.76, 4.34, 25.26], [-8.29, 1.59, 25.26], [-0.14, 5.44, 25.92], [-6.74, 2.69, 25.92], [-5.94, 1.12, 26.67], [-5.38, 3.88, 26.59], [-9.17, 2.94, 48.55], [-6.9, 0.19, 48.54], [-8.04, 1.57, 47.38], [-8.04, 4.31, 47.38], [-6.91, 2.94, 46.21], [-0.01, 0.19, 46.22], [-4.56, 0.19, 45.59], [-2.33, 2.94, 45.59], [-3.45, 4.31, 44.4], [-3.45, 1.56, 44.4], [-2.33, 0.19, 43.22], [-4.57, 2.93, 43.23], [-9.14, 2.92, 42.72], [-6.92, 0.17, 42.72], [-8.03, 1.55, 41.53], [-8.03, 4.3, 41.53], [-6.92, 2.92, 40.35], [-9.15, 0.17, 40.35], [-4.56, 0.18, 39.86], [-2.34, 2.92, 39.86], [-3.45, 4.3, 38.67], [-3.45, 1.55, 38.67], [-2.33, 0.17, 37.49], [-4.56, 2.92, 37.49], [-9.14, 2.92, 37.0], [-6.92, 0.17, 37.0], [-8.03, 1.55, 35.81], [-8.03, 4.3, 35.81], [-6.92, 2.92, 34.63], [-9.15, 0.17, 34.63], [-4.56, 0.18, 34.14], [-2.32, 2.93, 34.14], [-3.44, 4.31, 32.96], [-3.44, 1.56, 32.96], [-2.33, 0.19, 31.77], [-4.56, 2.93, 31.77], [-9.17, 2.94, 31.19], [-6.89, 0.19, 31.2], [-8.03, 1.56, 30.03], [-8.03, 4.31, 30.03], [-6.88, 2.94, 28.88], [-9.17, 0.19, 28.88]], "largest_force_eV_per_A": 0.036}, "run_times": ["structure search with the learned potential PET-MAD and D3 (138 atoms): 247 s on 16 vCPUs (AMD EPYC).", "r²SCAN+rVV10 potentials and edges of a bulk crystal in our DFT code, 2 runs (6 atoms): 3 to 4 s each on 16 vCPUs (AMD EPYC).", "HSE06 band edges of a bulk crystal in our DFT code, 2 runs (6 atoms): 5 to 7 s each on 16 vCPUs (AMD EPYC, Intel Xeon).", "r²SCAN+rVV10 relaxation of a slab in our DFT code, 3 runs (42 to 138 atoms): 51 to 163 s each on 16 vCPUs (AMD EPYC, Intel Xeon).", "r²SCAN+rVV10 single point of a slab in our DFT code, 3 runs (42 to 138 atoms): 15 to 76 s each on 16 vCPUs (AMD EPYC, Intel Xeon)."]}